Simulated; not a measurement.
{"material": "Pbcn ZnTa₂O₆(010) on R-3c IrF₃(10-11)", "family": "junctions of semiconductors and insulators", "design": {"substrate": "IrF3", "film": "ZnTa2O6", "fit": 1}, "method": "Our DFT code. r²SCAN+rVV10 with PAW at 480 eV and a dipole correction, on two stoichiometric slabs that meet at one interface, in vacuum. A metal's slab is about 12 Å thick, and another's about 18 to 22 Å, or less in the densest crystals. The learned potential PET-MAD, with D3, thins the strained film, relaxes each slab's far face, and searches the placings of a few stored endings. It moves a magnetic metal, and some other magnets, only as a whole, and those thin as a usual metal does. For up to three pairs of endings, DFT then relaxes up to 6 Å on each side of the interface, with the rest of the film rigid, and the same atoms of each slab alone. The values are those of the pair with the highest work of separation less the cost of its two cuts, which is the potential's less what the bare slabs gain in DFT. Band edges are the unstrained bulk crystals' in HSE06, plus spin–orbit shifts from r²SCAN in VASP where an element is as heavy as Cu (in a magnet, only with Se, Br, Te or I). They are lined up by the atoms' potentials in each slab's middle, and followed to the interface along any field there. Where a metal's carriers enter r²SCAN's own bands, they are read just behind the relaxed atoms. The crystals were relaxed once beforehand in VASP's r²SCAN+rVV10, and PET-MAD ranked their faces.", "check_against_measurements": {"summary": "The valence offsets were compared with published measurements on 103 pairs, whatever face was measured, and the conduction offsets on 40, many of them derived from measured gaps. They were 0.91 and 0.93 eV off (root mean square). Half of the valence offsets were within 0.38 eV, but 19 missed by over 1 eV, and the worst by 3.9 eV. Sorted afterwards, those with a face that is said to be made neutral by a partly filled plane, or with a warning of a field, did no better than predicting no change, and those with a gap of over 6 eV were about 1.2 eV off. The work and the dipole are unchecked. About a fifth of the library was added after this comparison: most of its magnets, ordered alloys and semimetals, every crystal of over 24 atoms, and those with Pr, Nd or a noble gas.", "properties": {"valence offset": {"bar": "missed, with a mean error in a change of 0.92 eV, against a bar of 0.35 and 1.76 for predicting no change", "least_change_taken_as_resolved": "0.95 eV"}, "conduction offset": {"bar": "missed, with a mean error in a change of 0.70 eV, against a bar of 0.35 and 1.42 for predicting no change", "least_change_taken_as_resolved": "0.95 eV"}}}, "known_limit": "Our DFT code often warns that a k-mesh, which is shifted off Γ, lacks the crystal's symmetry. For 107 bulk crystals with that warning, the HSE06 gaps were within 0.1 eV of VASP's. Its effect on the slabs is untested.", "no_result": "The band edges of bulk ZnTa₂O₆ couldn't be calculated, so no DFT was run on the interface. The electrons did not reach self-consistency.", "run_times": ["r²SCAN+rVV10 potentials and edges of a bulk crystal in our DFT code, 2 runs (8 to 36 atoms): 5 to 16 s each on 16 vCPUs (AMD EPYC, Intel Xeon).", "HSE06 band edges of a bulk crystal in our DFT code (8 atoms): 9 s on 16 vCPUs (AMD EPYC).", "HSE06 band edges of a bulk crystal in our DFT code (36 atoms): 21 s on 60 vCPUs (AMD EPYC).", "structure search with the learned potential PET-MAD and D3 (180 atoms): 556 s on 16 vCPUs (AMD EPYC)."]}